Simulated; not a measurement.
{"material": "F-43m TbNiSb(110) on I-42d ZnSiAs₂(110)", "family": "junctions of semiconductors and insulators", "design": {"substrate": "ZnSiAs2", "film": "TbNiSb", "fit": 1}, "method": "One abrupt interface between two stoichiometric slabs in vacuum, at 0 K, with the film strained to the substrate. Indices are on the axes of each space group's standard setting. Each crystal was relaxed beforehand in r²SCAN+rVV10 in VASP. The learned potential PET-MAD ranked its faces and endings, and with D3 chose the arrangement, and but for magnetic metals and some other magnets set the film's thinning and inner displacements and each slab's far face, which DFT holds as they are. r²SCAN+rVV10 in our DFT code (PAW, 480 eV, dipole correction) relaxed up to 6 Å on each side of the interface, and the same atoms of each slab alone, for up to three pairs of endings. The values are those of the pair with the highest work of separation less the cost of its two cuts, which is the potential's less what the bare slabs gain in DFT. Band edges are those of the unstrained bulk crystals in HSE06, plus any spin–orbit shift from r²SCAN in VASP, lined up by the atoms' potentials in each slab's middle, and followed to the interface along any field there.", "check_against_measurements": {"summary": "The valence offsets were compared with published measurements on 103 pairs, whatever face was measured, and the conduction offsets on 40, many of them derived from measured gaps. They were 0.91 and 0.93 eV off (root mean square). Half of the valence offsets were within 0.38 eV, but 19 missed by over 1 eV, and the worst by 3.9 eV. Sorted afterwards, those with a face that is said to be made neutral by a partly filled plane, or with a warning of a field, did no better than predicting no change, and those with a gap of over 6 eV were about 1.2 eV off. The work and the dipole are unchecked. About a fifth of the library was added after this comparison: most of its magnets, ordered alloys and semimetals, every crystal of over 24 atoms, and those with Pr, Nd or a noble gas.", "properties": {"valence offset": {"bar": "missed, with a mean error in a change of 0.92 eV, against a bar of 0.35 and 1.76 for predicting no change", "least_change_taken_as_resolved": "0.95 eV"}, "conduction offset": {"bar": "missed, with a mean error in a change of 0.70 eV, against a bar of 0.35 and 1.42 for predicting no change", "least_change_taken_as_resolved": "0.95 eV"}}}, "known_limit": "Where our DFT code holds a lanthanide's 4f shell in the core, it uses pslibrary's PAW files with an added f projector. That projector was set by agreement with VASP, so a repeat in VASP isn't wholly independent. Our DFT code often warns that a k-mesh, which is shifted off Γ, lacks the crystal's symmetry. For 107 bulk crystals with that warning, the HSE06 gaps were within 0.1 eV of VASP's. Its effect on the slabs is untested.", "warnings": ["The 4f electrons of Tb are held in the core, as for a trivalent atom, by pslibrary's PAW files with an added f projector that was set by agreement with VASP.", "Nothing tests whether the two crystals would react, or whether this interface could be grown. Other faces, endings or oxygen contents can give very different values."], "caution": "Some of these results are doubtful; see the notes after them.", "substrate": {"formula": "ZnSiAs2", "space_group": "I-42d", "lattice_lengths_A": [5.592, 5.592, 10.902], "face": "(110)", "cells_in_the_ending": 1, "outer_planes_before_relaxing": "ZnSiAs₂, ZnSiAs₂ at 2.0 Å", "hse06_gap_eV": 1.69, "r2scan_rvv10_gap_without_spin_orbit_coupling_eV": 1.37, "spin_orbit_coupling_included": true, "bare_ionisation_energy_eV": 5.37, "bare_electron_affinity_eV": 3.68}, "film": {"formula": "TbNiSb", "space_group": "F-43m", "lattice_lengths_A": [6.316, 6.316, 6.316], "face": "(110)", "cells_in_the_ending": 1, "outer_planes_before_relaxing": "TbNiSb, TbNiSb at 2.2 Å", "note": "The lattice lengths are the unstrained crystal's, and the bare levels the strained film's.", "hse06_gap_eV": 0.45, "r2scan_rvv10_gap_without_spin_orbit_coupling_eV": 0.43, "spin_orbit_coupling_included": true, "bare_ionisation_energy_eV": 3.87, "bare_electron_affinity_eV": 3.42}, "fit": "3 cells of TbNiSb(110) on 2 of ZnSiAs₂(110), with [1-1-2] along [1-10], in 86.2 Å² and 186 atoms; the film is strained by +2.2% and −0.3% in the plane and −0.5% along its normal", "values": {"valence_offset_eV": 0.3, "conduction_offset_eV": -0.95, "work_of_separation_J_per_m2": 1.46, "shortest_distance_across_A": 2.19, "interface_dipole_eV": -1.21, "alignment": "straddling (type I), with the lower conduction edge in TbNiSb and the higher valence edge in TbNiSb"}, "standard_errors": {}, "definitions": {"valence_offset_eV": "The film's valence edge less the substrate's.", "conduction_offset_eV": "The film's conduction edge less the substrate's.", "work_of_separation_J_per_m2": "The energy to part the interface into two relaxed slabs, with the film still strained.", "shortest_distance_across_A": "The shortest distance between an atom of the substrate and one of the film.", "interface_dipole_eV": "How far joining raises the film's levels against the substrate's, from where a common vacuum level puts them."}, "search": ["the learned potential PET-MAD, with D3's dispersion, relaxed 32 placings, and has a work of separation of 1.55 J/m² for this one", "ZnSiAs₂ ends, before relaxing and in one cell of its face, in ZnSiAs₂, ZnSiAs₂ at 2.0 Å", "TbNiSb ends, before relaxing and in one cell of its face, in TbNiSb, TbNiSb at 2.2 Å", "the potential has no spin, and was given Y in place of Tb"], "other_endings": [], "bonding": "shortest distance across 2.19 Å (Ni–Si, the film's atom first); contacts within 1.17 times their covalent radii and 0.7 Å of both atoms' shortest: Ni–Si 2.3 per nm² at 2.19–2.36 Å, Ni–As 1.2 per nm² at 2.43 Å, Sb–Zn 2.3 per nm² at 2.75–2.76 Å, Sb–As 1.2 per nm² at 2.81 Å, Tb–Si 2.3 per nm² at 2.82–2.97 Å, Tb–As 5.8 per nm² at 2.88–3.25 Å, Tb–Zn 1.2 per nm² at 3.34 Å", "structure": {"cell_A": [[4.643, 6.401, 0.0], [-8.825, 6.401, 0.0], [0.0, 0.0, 57.6]], "symbols": "As Zn Si As As Zn Si As As Zn Si As As Zn Si As As Zn Si As As Zn Si As As Zn Si As As Zn Si As As Zn Si As As Zn Si As As Zn Si As As Zn Si As As Zn Si As As Zn Si As As Zn Si As As Zn Si As As Zn Si As As Zn Si As As Zn Si As As Zn Si As As Zn Si As As Zn Si As As Zn Si As As Zn Si As Tb Ni Sb Tb Ni Sb Tb Ni Sb Tb Ni Sb Tb Ni Sb Tb Ni Sb Tb Ni Sb Tb Ni Sb Tb Ni Sb Tb Ni Sb Tb Ni Sb Tb Ni Sb Tb Ni Sb Tb Ni Sb Tb Ni Sb Tb Ni Sb Tb Ni Sb Tb Ni Sb Tb Ni Sb Tb Ni Sb Tb Ni Sb Tb Ni Sb Tb Ni Sb Tb Ni Sb Tb Ni Sb Tb Ni Sb Tb Ni Sb Tb Ni Sb Tb Ni Sb Tb Ni Sb", "substrate_atoms": 96, "positions_from_the_learned_potential_A": [[1.37, 3.94, 6.62], [-2.8, 9.41, 7.41], [-5.17, 6.02, 7.44], [-3.1, 7.0, 6.92], [-6.55, 7.2, 8.91], [2.26, 3.27, 8.86], [-2.06, 6.39, 8.95], [-4.23, 10.42, 9.05], [-3.14, 7.22, 10.9], [-5.44, 6.41, 10.97], [-3.14, 9.58, 10.97], [1.19, 3.96, 10.98], [-4.27, 10.36, 12.88], [-2.09, 6.4, 12.93], [2.32, 3.2, 12.93], [-6.53, 7.24, 12.98], [1.25, 4.04, 14.86], [-3.14, 9.6, 14.91], [-5.46, 6.4, 14.91], [-3.22, 7.16, 14.96], [-6.59, 7.16, 16.83], [2.32, 3.2, 16.88], [-2.09, 6.4, 16.88], [-4.21, 10.44, 16.93], [-3.16, 7.24, 18.81], [-5.46, 6.4, 18.86], [-3.14, 9.6, 18.86], [1.19, 3.96, 18.91], [-4.27, 10.36, 20.79], [-2.09, 6.4, 20.84], [2.32, 3.2, 20.84], [-6.53, 7.24, 20.89], [1.25, 4.04, 22.76], [-3.14, 9.6, 22.81], [-5.46, 6.4, 22.81], [-3.22, 7.16, 22.86], [-6.57, 7.18, 24.74], [-6.4, 9.61, 24.74], [-2.12, 6.4, 24.8], [-4.12, 10.41, 24.89], [-3.13, 7.24, 26.81], [-5.5, 6.48, 26.84], [-3.08, 9.6, 26.88], [1.17, 3.99, 26.67], [-4.36, 10.15, 28.8], [4.46, 6.2, 28.79], [1.56, 3.27, 28.87], [-6.81, 7.23, 28.78], [-5.36, 3.94, 6.62], [-0.71, 3.01, 7.41], [1.56, 6.02, 7.44], [3.63, 7.0, 6.92], [0.18, 7.2, 8.91], [-4.47, 3.27, 8.86], [-8.79, 6.39, 8.95], [-2.14, 4.02, 9.05], [-1.05, 0.82, 10.9], [1.29, 6.41, 10.97], [-1.05, 3.18, 10.97], [-0.9, 10.36, 10.98], [-2.18, 3.96, 12.88], [4.64, 6.4, 12.93], [0.23, 9.6, 12.93], [0.2, 7.24, 12.98], [-5.49, 4.04, 14.86], [-1.05, 3.2, 14.91], [1.28, 6.4, 14.91], [3.51, 7.16, 14.96], [0.14, 7.16, 16.83], [-4.41, 3.2, 16.88], [4.64, 6.4, 16.88], [-2.12, 4.04, 16.93], [-1.07, 0.84, 18.81], [1.28, 6.4, 18.86], [-1.05, 3.2, 18.86], [-0.9, 10.36, 18.91], [-2.18, 3.96, 20.79], [4.64, 6.4, 20.84], [0.23, 9.6, 20.84], [0.2, 7.24, 20.89], [-5.49, 4.04, 22.76], [-1.05, 3.2, 22.81], [1.28, 6.4, 22.81], [3.51, 7.16, 22.86], [0.1, 7.18, 24.74], [0.14, 9.63, 24.84], [-4.16, 12.77, 24.79], [-2.22, 4.04, 24.7], [3.52, 7.16, 26.67], [1.15, 6.46, 26.81], [-0.99, 3.11, 26.44], [-5.52, 4.08, 26.91], [-1.86, 4.02, 28.33], [-1.58, 6.45, 28.55], [-4.1, 3.49, 28.76], [0.6, 7.55, 28.94], [0.69, 5.8, 50.92], [2.96, 7.49, 50.73], [0.74, 8.97, 50.98], [-1.64, 2.65, 48.7], [0.63, 4.26, 48.7], [2.92, 5.83, 48.71], [0.68, 5.84, 46.48], [2.95, 7.43, 46.48], [0.75, 9.04, 46.48], [-1.64, 2.64, 44.26], [0.63, 4.23, 44.26], [2.92, 5.84, 44.26], [0.68, 5.84, 42.04], [2.95, 7.43, 42.04], [0.75, 9.04, 42.03], [-1.64, 2.64, 39.81], [0.63, 4.23, 39.81], [2.92, 5.84, 39.81], [0.68, 5.84, 37.59], [2.95, 7.43, 37.59], [0.75, 9.04, 37.59], [-1.65, 2.65, 35.36], [0.62, 4.23, 35.37], [2.9, 5.85, 35.39], [0.69, 5.83, 33.13], [2.92, 7.47, 33.14], [0.71, 9.05, 33.08], [-1.7, 2.49, 30.73], [0.85, 4.11, 30.85], [2.97, 5.77, 31.05], [-3.8, 5.8, 50.92], [-1.53, 7.49, 50.73], [-3.75, 8.97, 50.98], [-1.48, 9.05, 48.7], [-3.86, 4.26, 48.7], [-1.57, 5.83, 48.71], [-3.81, 5.84, 46.48], [-1.54, 7.43, 46.48], [-3.74, 9.04, 46.48], [-1.48, 9.04, 44.26], [-3.86, 4.23, 44.26], [-1.57, 5.84, 44.26], [-3.81, 5.84, 42.04], [-1.54, 7.43, 42.04], [-3.74, 9.04, 42.03], [-1.48, 9.04, 39.81], [-3.86, 4.23, 39.81], [-1.57, 5.84, 39.81], [-3.81, 5.84, 37.59], [-1.54, 7.43, 37.59], [-3.74, 9.04, 37.59], [-1.46, 9.04, 35.39], [-3.86, 4.23, 35.39], [-1.55, 5.85, 35.38], [-3.83, 5.87, 33.23], [-1.51, 7.44, 33.14], [-3.63, 9.06, 33.17], [-1.48, 8.84, 30.7], [-4.04, 4.25, 30.95], [-1.69, 5.67, 31.13], [-3.65, 12.2, 50.92], [-6.02, 7.49, 50.73], [0.59, 2.57, 50.98], [-5.97, 9.05, 48.7], [-3.71, 10.66, 48.7], [-6.06, 5.83, 48.71], [-3.65, 12.24, 46.48], [-6.03, 7.43, 46.48], [0.6, 2.64, 46.48], [-5.97, 9.04, 44.26], [-3.71, 10.63, 44.26], [-6.06, 5.84, 44.26], [-3.65, 12.24, 42.04], [-6.03, 7.43, 42.04], [0.6, 2.64, 42.03], [-5.97, 9.04, 39.81], [-3.71, 10.63, 39.81], [-6.06, 5.84, 39.81], [-3.65, 12.24, 37.59], [-6.03, 7.43, 37.59], [0.6, 2.64, 37.59], [-5.97, 9.05, 35.36], [-3.7, 10.61, 35.41], [-6.07, 5.83, 35.42], [-3.68, 12.26, 33.24], [-6.08, 7.38, 33.21], [0.57, 2.63, 33.1], [-5.81, 8.92, 31.05], [-3.6, 10.64, 31.02], [-6.11, 5.69, 31.06]], "relaxed_positions_A": [[1.37, 3.94, 6.62], [-2.8, 9.41, 7.41], [-5.17, 6.02, 7.44], [-3.1, 7.0, 6.92], [-6.55, 7.2, 8.91], [2.26, 3.27, 8.86], [-2.06, 6.39, 8.95], [-4.23, 10.42, 9.05], [-3.14, 7.22, 10.9], [-5.44, 6.41, 10.97], [-3.14, 9.58, 10.97], [1.19, 3.96, 10.98], [-4.27, 10.36, 12.88], [-2.09, 6.4, 12.93], [2.32, 3.2, 12.93], [-6.53, 7.24, 12.98], [1.25, 4.04, 14.86], [-3.14, 9.6, 14.91], [-5.46, 6.4, 14.91], [-3.22, 7.16, 14.96], [-6.59, 7.16, 16.83], [2.32, 3.2, 16.88], [-2.09, 6.4, 16.88], [-4.21, 10.44, 16.93], [-3.16, 7.24, 18.81], [-5.46, 6.4, 18.86], [-3.14, 9.6, 18.86], [1.19, 3.96, 18.91], [-4.27, 10.36, 20.79], [-2.09, 6.4, 20.84], [2.32, 3.2, 20.84], [-6.53, 7.24, 20.89], [1.25, 4.04, 22.76], [-3.14, 9.6, 22.81], [-5.46, 6.4, 22.81], [-3.22, 7.16, 22.86], [-6.6, 7.17, 24.75], [-6.43, 9.59, 24.77], [-2.13, 6.4, 24.8], [-4.14, 10.4, 24.91], [-3.11, 7.27, 26.8], [-5.5, 6.54, 26.86], [-3.04, 9.64, 26.89], [1.13, 3.91, 26.77], [-4.21, 10.12, 28.85], [4.47, 6.17, 28.76], [1.18, 3.2, 29.01], [-6.82, 7.28, 28.81], [-5.36, 3.94, 6.62], [-0.71, 3.01, 7.41], [1.56, 6.02, 7.44], [3.63, 7.0, 6.92], [0.18, 7.2, 8.91], [-4.47, 3.27, 8.86], [-8.79, 6.39, 8.95], [-2.14, 4.02, 9.05], [-1.05, 0.82, 10.9], [1.29, 6.41, 10.97], [-1.05, 3.18, 10.97], [-0.9, 10.36, 10.98], [-2.18, 3.96, 12.88], [4.64, 6.4, 12.93], [0.23, 9.6, 12.93], [0.2, 7.24, 12.98], [-5.49, 4.04, 14.86], [-1.05, 3.2, 14.91], [1.28, 6.4, 14.91], [3.51, 7.16, 14.96], [0.14, 7.16, 16.83], [-4.41, 3.2, 16.88], [4.64, 6.4, 16.88], [-2.12, 4.04, 16.93], [-1.07, 0.84, 18.81], [1.28, 6.4, 18.86], [-1.05, 3.2, 18.86], [-0.9, 10.36, 18.91], [-2.18, 3.96, 20.79], [4.64, 6.4, 20.84], [0.23, 9.6, 20.84], [0.2, 7.24, 20.89], [-5.49, 4.04, 22.76], [-1.05, 3.2, 22.81], [1.28, 6.4, 22.81], [3.51, 7.16, 22.86], [0.1, 7.17, 24.74], [0.16, 9.62, 24.83], [-4.19, 12.75, 24.79], [-2.21, 4.04, 24.7], [3.47, 7.14, 26.68], [1.11, 6.38, 26.8], [-1.05, 3.09, 26.47], [-5.5, 4.12, 26.85], [-1.95, 4.03, 28.36], [-1.54, 6.46, 28.5], [-4.2, 3.45, 28.72], [0.66, 7.55, 28.97], [0.73, 5.82, 50.95], [3.0, 7.51, 50.76], [0.79, 8.99, 51.01], [-1.59, 2.67, 48.72], [0.68, 4.27, 48.73], [2.97, 5.85, 48.74], [0.73, 5.86, 46.51], [2.99, 7.45, 46.51], [0.8, 9.06, 46.51], [-1.59, 2.66, 44.29], [0.67, 4.25, 44.29], [2.97, 5.86, 44.29], [0.73, 5.86, 42.06], [2.99, 7.45, 42.06], [0.8, 9.06, 42.06], [-1.59, 2.66, 39.84], [0.67, 4.25, 39.84], [2.97, 5.86, 39.84], [0.73, 5.86, 37.62], [2.99, 7.45, 37.62], [0.8, 9.06, 37.62], [-1.6, 2.66, 35.38], [0.66, 4.25, 35.41], [2.95, 5.86, 35.43], [0.75, 5.85, 33.19], [2.96, 7.47, 33.17], [0.77, 9.06, 33.1], [-1.63, 2.48, 30.77], [0.81, 4.14, 30.95], [3.01, 5.76, 31.08], [-3.76, 5.82, 50.95], [-1.48, 7.51, 50.76], [-3.7, 8.99, 51.01], [-1.43, 9.07, 48.72], [-3.81, 4.27, 48.73], [-1.52, 5.85, 48.74], [-3.76, 5.86, 46.51], [-1.5, 7.45, 46.51], [-3.69, 9.06, 46.51], [-1.44, 9.06, 44.29], [-3.82, 4.25, 44.29], [-1.52, 5.86, 44.29], [-3.76, 5.86, 42.06], [-1.5, 7.45, 42.06], [-3.69, 9.06, 42.06], [-1.44, 9.06, 39.84], [-3.82, 4.25, 39.84], [-1.52, 5.86, 39.84], [-3.76, 5.86, 37.62], [-1.5, 7.45, 37.62], [-3.69, 9.06, 37.62], [-1.41, 9.05, 35.4], [-3.81, 4.25, 35.4], [-1.52, 5.86, 35.41], [-3.78, 5.88, 33.21], [-1.49, 7.44, 33.15], [-3.61, 9.07, 33.21], [-1.47, 8.91, 30.77], [-3.94, 4.29, 30.91], [-1.55, 5.68, 31.14], [-3.6, 12.22, 50.95], [-5.97, 7.51, 50.76], [0.63, 2.59, 51.01], [-5.92, 9.07, 48.72], [-3.66, 10.67, 48.73], [-6.01, 5.85, 48.74], [-3.6, 12.26, 46.51], [-5.98, 7.45, 46.51], [0.65, 2.65, 46.51], [-5.93, 9.06, 44.29], [-3.66, 10.65, 44.29], [-6.01, 5.86, 44.29], [-3.6, 12.26, 42.06], [-5.98, 7.45, 42.06], [0.65, 2.65, 42.06], [-5.93, 9.06, 39.84], [-3.66, 10.65, 39.84], [-6.01, 5.86, 39.84], [-3.6, 12.26, 37.62], [-5.98, 7.45, 37.62], [0.65, 2.65, 37.62], [-5.93, 9.05, 35.39], [-3.66, 10.63, 35.44], [-6.0, 5.85, 35.43], [-3.62, 12.28, 33.29], [-5.99, 7.41, 33.21], [0.64, 2.65, 33.14], [-5.75, 8.97, 31.0], [-3.54, 10.67, 31.12], [-6.09, 5.75, 31.06]], "largest_force_eV_per_A": 0.057}, "notes_on_the_results": {"warnings": ["The joined cell has next to no gap in r²SCAN, so the offsets depend on how the states there are filled."]}, "run_times": ["structure search with the learned potential PET-MAD and D3 (186 atoms): 381 s on 16 vCPUs (AMD EPYC).", "r²SCAN+rVV10 potentials and edges of a bulk crystal in our DFT code, 2 runs (3 to 8 atoms): 6 to 8 s each on 16 vCPUs (AMD EPYC).", "HSE06 band edges of a bulk crystal in our DFT code (8 atoms): 18 s on 16 vCPUs (Intel Xeon).", "HSE06 band edges of a bulk crystal in our DFT code (3 atoms): 18 s on 16 vCPUs (AMD EPYC).", "r²SCAN+rVV10 relaxation of a slab in our DFT code, 3 runs (90 to 186 atoms): 86 to 1,272 s each on 16 vCPUs (AMD EPYC).", "r²SCAN+rVV10 single point of a slab in our DFT code, 3 runs (90 to 186 atoms): 110 to 549 s each on 16 vCPUs (AMD EPYC, Intel Xeon)."]}